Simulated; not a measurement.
{"title": "In (adatom) + Si (top layer) → In (top layer) + Si (adatom), on Si(001)-2×1, strained by −3.0% in its plane", "sort": "incorporation of an adatom", "process": "epitaxy on Si from the vapour, or its doping, pretreatment or contamination", "equation": "In (adatom) + Si (top layer) → In (top layer) + Si (adatom)", "surface": "Si(001)-2×1, strained by −3.0% in its plane: rows of dimers, eight to a cell. It is clean.", "series": [{"series": "incorporation of an adatom, as the dopant changes (crystal: Si; face: (001)-2×1; cover: none; strain: strained by −3.0% in its plane)", "what_changes": "the dopant", "here": "In"}, {"series": "incorporation of an adatom, as the strain changes (dopant: In; crystal: Si; face: (001)-2×1; cover: none)", "what_changes": "the strain", "here": "strained by −3.0% in its plane"}], "method": {"slab": "The slab has 7 atomic layers, and was built, before its strain, at the bulk's r²SCAN+rVV10 lattice constants. Its lowest two layers are held, as is the underside's ending of H. The top's reconstruction and cover were chosen, and weren't tested against others. For this record DFT relaxed all but the 64 held atoms of the slab's 145 (InSi₁₁₂H₃₂), in a periodic cell of 14.91 by 14.91 Å at 90° (2.22 nm²) that is 25 Å high.", "dft": "Plane-wave PAW DFT in our DFT code, with a cutoff of 510 eV (around which the plane waves fade out), the single k-point (0.25, 0.25), Gaussian smearing of 0.02 eV and a dipole correction. Structures were converged on r²SCAN+rVV10's own forces, to 0.03 eV/Å unless a doubt says otherwise, by our optimiser, in which a learned potential only chooses the next point. Each energy is then a single point with a search for lower electronic states, magnetic ones included. The values in HSE06-D3(BJ), rev-vdW-DF2 and RPBE are such single points on r²SCAN+rVV10's structures, and not those methods' own minima or saddles. RPBE has no dispersion term, so can put a state that dispersion binds, as it does a large adsorbed molecule, far too high.", "search": "Where a state's sites or forms were searched, that was done with the potential PET-MAD (PET-MAD-S 1.6, learned from r²SCAN without spin), with D3(BJ) added. DFT relaxed the lowest few, and its lowest is given, passing over any that were seen to have split or swapped atoms. A lower form may exist.", "warnings": "The optimiser's points go through the program's interface for dynamics, which can warn of a trajectory's energy whenever the search jumps to an unrelated structure. A real change of electronic state at a given structure shows against its single point, and is then listed as a doubt."}, "known_errors": ["This sort of energy hasn't been checked against measurements.", "On our structures, mostly of non-metals, VASP's single points repeated 133 of r²SCAN+rVV10's barriers to 0.008 eV on average (1% of their mean size), and 159 reaction energies to 0.012 eV (1%). A finer k-mesh moved such values by under 0.01 eV on average (under 1%), and by 0.17 eV at most.", "Energies are electronic ones, extrapolated to no smearing, with no zero-point, thermal or entropy terms and no spin–orbit coupling. They hold for this slab and coverage, and the slab's size wasn't varied for this case."], "doubts": ["Some of these results are doubtful; see the notes after them."], "values": [{"quantity": "incorporation energy", "definition": "The change in energy as an adatom of In and one Si atom of the top layer swap roles, which is negative where that is favoured. Each adatom is in the lowest place that was found near the site, other than those in which it enters the lattice, which can be lower. No path between the two was calculated.", "eV": {"r²SCAN+rVV10": 0.83, "HSE06-D3(BJ)": 0.97, "rev-vdW-DF2": 0.96, "RPBE": 1.04}, "agreement": "The slab's 3 methods with dispersion agree on the sign, and span 0.14 eV, or 17% of r²SCAN+rVV10's value. RPBE, without dispersion, has the same sign as r²SCAN+rVV10."}], "notes": ["HSE06-D3(BJ)'s values are less sure, since the program warned of the state “In as an adatom” and the state “In in the top layer, and the Si atom that it displaced as an adatom nearby” (dispersion reference change)."], "states": {"about": "All of these are r²SCAN+rVV10's, unless a key names another method. An atom's number is its place in the cell, and a bonded neighbour is any atom within about 1.3 times the sum of the covalent radii, which at a saddle can be a mere contact. Bader's charges are left out where their basins were doubtful, and on a slab with covalent bonds between like atoms, where their signs can mislead. Löwdin's are on another scale, and are too positive by the electrons that their orbitals miss, as their mean shows. Atoms' moments are Hirshfeld's. A slab's gap and edges are those of the whole thin slab at its k-points, surface states and underside included, so they aren't the material's own. Those points omit Γ, so they can overstate even the slab's gap, and serve only to compare states. The dipole is the whole cell's, and is positive where its positive end is on top.", "each": [{"state": "In as an adatom", "formula": "InSi₁₁₂H₃₂", "forms_relaxed_by_dft": 6, "bonded_neighbours_Å": {"In145": "Si14 2.69, Si15 2.72", "Si11": "Si23 2.30, Si27 2.31, Si12 2.33"}, "loewdin_charges_e": {"In145": 0.38, "Si11": 0.24, "mean of all atoms": 0.04}, "moments_muB": {"cell": 1.0, "Si16": 0.59}, "gap_eV": {"r²SCAN+rVV10": 0.85, "HSE06-D3(BJ)": 1.21}, "band_edges_from_the_vacuum_eV": {"r²SCAN+rVV10": {"highest_filled": -5.18, "lowest_empty": -4.33}, "HSE06-D3(BJ)": {"highest_filled": -5.32, "lowest_empty": -4.11}}, "dipole_e_Å": -0.03, "positions_Å": "Si11 8.48 7.42 14.72; Si12 10.67 7.46 15.51; Si14 3.03 11.19 15.00; Si15 7.99 11.18 15.23; Si23 7.54 5.46 13.98; Si27 7.53 9.35 13.85; In145 5.45 11.18 16.19"}, {"state": "In in the top layer, and the Si atom that it displaced as an adatom nearby", "formula": "InSi₁₁₂H₃₂", "forms_relaxed_by_dft": 8, "bonded_neighbours_Å": {"Si145": "Si3 2.33, Si7 2.34, Si19 2.42", "In11": "Si23 2.58, Si27 2.58, Si12 2.59"}, "loewdin_charges_e": {"Si145": 0.03, "In11": 0.24, "mean of all atoms": 0.04}, "moments_muB": {"cell": 1.0, "Si4": 0.56}, "gap_eV": {"r²SCAN+rVV10": 0.69, "HSE06-D3(BJ)": 1.03}, "band_edges_from_the_vacuum_eV": {"r²SCAN+rVV10": {"highest_filled": -5.09, "lowest_empty": -4.4}, "HSE06-D3(BJ)": {"highest_filled": -5.24, "lowest_empty": -4.21}}, "dipole_e_Å": -0.1, "positions_Å": "Si3 8.25 0.17 15.25; Si7 8.11 3.59 15.21; In11 8.61 7.49 15.26; Si12 11.17 7.60 15.66; Si19 7.46 1.84 13.72; Si23 7.42 5.52 14.10; Si27 7.53 9.41 13.93; Si145 6.83 1.82 16.06"}]}, "notes_on_the_results": {"doubts": ["As DFT relaxed the state “In as an adatom”, Si14–In145 formed."]}, "run_times": ["relaxations with the learned potential PET-MAD and D3(BJ), 2 runs (145 atoms): 318 to 562 s each on 8 vCPUs (AMD EPYC).", "r²SCAN+rVV10 relaxation in our DFT code, with the learned potential PET-MAD choosing the steps, 14 runs (145 atoms): 270 to 782 s each on 16 vCPUs (AMD EPYC, Intel Xeon).", "r²SCAN+rVV10 single point in our DFT code, with a search for lower electronic states, 14 runs (145 atoms): 140 to 697 s each on 16 vCPUs (AMD EPYC, Intel Xeon).", "rev-vdW-DF2 single point in our DFT code, with a search for lower electronic states, 2 runs (145 atoms): 136 to 283 s each on 16 vCPUs (AMD EPYC, Intel Xeon).", "RPBE single point in our DFT code, with a search for lower electronic states, 2 runs (145 atoms): 138 to 261 s each on 16 vCPUs (Intel Xeon).", "HSE06-D3(BJ) single point in our DFT code, with a search for lower electronic states (145 atoms): 745 s on 16 vCPUs (Intel Xeon 6975P-C).", "HSE06-D3(BJ) single point in our DFT code, with a search for lower electronic states (145 atoms): 22 s on one H100."]}